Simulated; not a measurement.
{"series": "Thermal ALD from MoOCl4 and SiCl4 and then H2", "what_changes": "the film or its face", "about": "These values are gathered from the members' own records, and the series may have further members that aren't given here. A pair of members is compared in the methods that have both. The methods disagree on it if two put it in opposite orders, each by more than any stated margin, and it's otherwise too close to tell if one is within that margin. Signs are counted likewise. A percentage is null where the mean size is within the margin. Agreement between methods doesn't show that they're right.", "quantities": [{"quantity": "the width of the film's window of self-limited growth up to 400 °C, in K (25 for each temperature in it)", "methods_and_checks": ["Our own mean-field simulations of thermal ALD on one face of the film, every 25 °C from 50 to 650 °C, with rate constants from plane-wave DFT: rev-vdW-DF2's structures and vibrations, and each functional's single points. Doses are 10 Pa of the precursor for 2 s and 100 Pa of each co-reactant for 10 s. optB88-vdW is close kin to rev-vdW-DF2, and RPBE has no dispersion, which can give a molecule a false barrier to landing. The model has only the film's own surface and buries free carbon only where a quantity says so, so it can miss the decomposition that ends a real window. It assumes that by-products never return, so that an uphill cycle can run, that a dose of Si or B limits itself, and that just one layer of a compound film can react in a cycle, and mixes freely. It also assumes that H and a co-reactant's own species don't crowd the precursor's, though in DFT's layers they do. Many windows rest on that, so a note gives rev-vdW-DF2's value with shared crowding where it differs. Each cycle has its own list of steps, whose choice can change a carbon-bearing precursor's growth hundreds of times, and decide whether there is any. A full layer can jam, since a step's products need their whole size in it, which can give a false lack of growth. Growth can be very sensitive to those sizes: making one residue 7% smaller cut one cycle's a hundredfold, and giving fragments that differ only in H their own sizes, in place of one, moved some onsets by over 200 K, in several functionals alike. Growth counts as the film's where it's near its composition, the precursor doesn't go on depositing with its residues, and no one foreign solid stays favoured, with over one atom a nm² of its foreign elements on the face, through all the doses (in unlimited growth, the precursor's) of the last cycle, or of most of the last ones where they swing. One usually is after some dose, so a real film may be impure. Growth doesn't count as self-limited where a longer dose of the precursor, or of a co-reactant with Al or Zn, was found to raise the deposit steeply, to several layers. All four functionals put every checked deposition from a halide, a carbonyl or RuO4 too far uphill, by about half of its enthalpy's mean size, so a lack of growth, or etching, may be false even where they agree. This model missed our pass mark against published processes (70% of each outcome right, and temperatures within 50 K, better than guessing their median and 75% in order). So did an earlier version, whose cases guided its changes. It ran at its own doses, on flat faces, and is fitted to no case, but wasn't built blind to any. Growth counted, self-limited or not, at any temperature that the paper tried, unless one foreign solid stayed favoured. The figures are rev-vdW-DF2's. Its new cases are too few for a pass. Of 6 processes that grew the metal, it grew it in 3, but all of those are just old cases with one more dose. In 6 that grew an oxide or a nitride, it grew no metal, but nothing else either. For 7 precursors, its temperatures of decomposition were a mean 219 K from the published ones (42% of the absolute temperature; +162 K with its sign), or 120 K (23%; +40 K) if their carbon can become graphite, against 85 K for guessing their median. Many of the published ones are only upper bounds, and one is disputed. On the old cases, which are no test of the changes, it grew the metal in 19 of the 24 that did (RPBE in 4, and rev-vdW-DF2 in 2 if every adsorbate crowds every other), and wrongly in 3 of the 11 that didn't. It was off by 78 K (16%; +58 K) in 18 lowest reported temperatures of growth, against 47 K for guessing, and by 267 K (50%; +255 K) in 8 of decomposition, or 126 K (24%; +37 K) with graphite, against 86 K. Temperatures outside 50 to 650 °C count as those ends, and without graphite 9 of the 15 precursors didn't decompose below 650 °C. Most of the processes that grew the metal burn the ligands of Ru, Rh or Ir, and none confirms the model's growth from a chloride, or of a silicide or an aluminide. The model also missed our pass mark on published processes for Co, Cu, Ni, Pt, W and four nitrides, with no silicide or aluminide among them. They were listed beforehand, but the model was then changed after runs on closely related cycles, and a few weren't calculated. In rev-vdW-DF2 it grew the metal in 13 of 15 that did (7 if every adsorbate crowds every other, and 4 in RPBE), though two of those were only a Cu precursor's own decomposition. The count stayed at 13 until more of nitrogen's steps were added, which made it 14, but that came after these results had been seen, so the gain is no test. It grew the metal in just 2 of 12 more that had been set aside as poorer tests. It grew a conducting nitride in 2 of 10 that did, and only from 450 °C. Of 28 that gave an oxide, another nitride or nothing, it wrongly grew the conductor in 11 (4 with that crowding), and nothing in 14. With O₂ or O₃ as the only co-reactant, all 12 processes of Co, Cu, Ni and W really gave oxides, but it gave the metal in 7. It was off by a mean 122 K (23% of the absolute temperature; +89 K with its sign) in 11 lowest reported temperatures of growth, most of all on the nitrides, against 79 K for guessing their median. In 11 temperatures of decomposition, many only bounds and none on Cu or Ni, it was off by 264 K (51%; +264 K), or 135 K (26%; +84 K) with graphite, against 66 K. Those figures count as 650 °C the 2 that didn't grow below that, and the 7 that didn't decompose (1 with graphite)."], "members": [{"member": "Mo₃Si(110)", "note": "At 350 to 400 °C in r²SCAN+rVV10 the cycles don't settle, but swing, and their mean is given. Such swings need the model's uniform layer, and may not be real. In rev-vdW-DF2 at 325 to 400 °C a dose converts or removes nearly all of the main solid in the one layer within reach, so with a deeper reach it might go on. Near or below the simulated amounts of O*, DFT's layers rebuild the face or react, so their saturation is unsure, and a real face may go on reacting.", "rev-vdW-DF2": 0.0, "r²SCAN+rVV10": 0.0, "optB88-vdW": 0.0, "RPBE": 0.0}, {"member": "Mo₅Si₃(110)", "note": "SiO leaves as fast as its vapour pressure in the model allows at 600 °C in rev-vdW-DF2. That rate is an upper bound, and the pressure can be several powers of ten off, so any etching, onset or end of growth there is unsure. Up to 400 °C the film is etched as MoOCl3 in only some functionals (225 and 275 to 400 °C in RPBE), so that may be their error. Near or below the simulated amounts of O*, DFT's layers rebuild the face or react, so their saturation is unsure, and a real face may go on reacting.", "rev-vdW-DF2": 0.0, "r²SCAN+rVV10": 0.0, "optB88-vdW": 0.0, "RPBE": 0.0}, {"member": "hexagonal MoSi₂(10-11)", "note": "SiO leaves as fast as its vapour pressure in the model allows at 625 to 650 °C in optB88-vdW. That rate is an upper bound, and the pressure can be several powers of ten off, so any etching, onset or end of growth there is unsure. Near or below the simulated amounts of Cl* and O*, DFT's layers rebuild the face or react, so their saturation is unsure, and a real face may go on reacting.", "rev-vdW-DF2": 0.0, "r²SCAN+rVV10": 0.0, "optB88-vdW": 0.0, "RPBE": 0.0}, {"member": "tetragonal MoSi₂(110)", "note": "Up to 400 °C the film is etched as MoOCl3 in only some functionals (300 to 400 °C in RPBE), so that may be their error.", "rev-vdW-DF2": 0.0, "r²SCAN+rVV10": 0.0, "optB88-vdW": 0.0, "RPBE": 0.0}, {"member": "tetragonal MoSi₂(112)", "note": "SiO leaves as fast as its vapour pressure in the model allows at 550 to 650 °C in rev-vdW-DF2; 550 to 650 °C in optB88-vdW. That rate is an upper bound, and the pressure can be several powers of ten off, so any etching, onset or end of growth there is unsure. Up to 400 °C the film is etched as MoOCl3 in only some functionals (175 to 400 °C in RPBE), so that may be their error. Near or below the simulated amounts of Cl* and O*, DFT's layers rebuild the face or react, so their saturation is unsure, and a real face may go on reacting.", "rev-vdW-DF2": 0.0, "r²SCAN+rVV10": 0.0, "optB88-vdW": 0.0, "RPBE": 0.0}], "agreement": {"margin": 25.0, "all methods but RPBE": {"on_each_member's_sign": {"agree": 0, "disagree": 0, "too_close_to_tell": 5}, "on_each_pair's_order": {"agree": 0, "disagree": 0, "too_close_to_tell": 10}}, "all methods": {"on_each_member's_sign": {"agree": 0, "disagree": 0, "too_close_to_tell": 5}, "on_each_pair's_order": {"agree": 0, "disagree": 0, "too_close_to_tell": 10}}, "r²SCAN+rVV10 against rev-vdW-DF2": {"on_each_member's_sign": {"agree": 0, "disagree": 0, "too_close_to_tell": 5}, "on_each_pair's_order": {"agree": 0, "disagree": 0, "too_close_to_tell": 10}, "mean_difference": 0.0, "mean_absolute_difference_as_percent_of_the_mean_size": null, "mean_absolute_difference_in_changes_between_members_as_percent_of_their_mean_size": null}, "optB88-vdW against rev-vdW-DF2": {"on_each_member's_sign": {"agree": 0, "disagree": 0, "too_close_to_tell": 5}, "on_each_pair's_order": {"agree": 0, "disagree": 0, "too_close_to_tell": 10}, "mean_difference": 0.0, "mean_absolute_difference_as_percent_of_the_mean_size": null, "mean_absolute_difference_in_changes_between_members_as_percent_of_their_mean_size": null}, "RPBE against rev-vdW-DF2": {"on_each_member's_sign": {"agree": 0, "disagree": 0, "too_close_to_tell": 5}, "on_each_pair's_order": {"agree": 0, "disagree": 0, "too_close_to_tell": 10}, "mean_difference": 0.0, "mean_absolute_difference_as_percent_of_the_mean_size": null, "mean_absolute_difference_in_changes_between_members_as_percent_of_their_mean_size": null}}}]}